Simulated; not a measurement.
{"formula": "Sr11Ca", "space_group": "P4/mmm", "property": "plasma frequency and Fermi velocity", "method": {"name": "r²SCAN", "program": "The DFT code and BoltzTraP2 26.3.1", "known_error": "In our tests on 28 metals, its plasma frequencies missed the measured ones by 13% in the median and were mostly too high, most of all in the magnets Fe and FeSn, at 1.7 and 2.6 times the measured."}, "notes": ["BoltzTraP2 interpolated the bands from 10406 irreducible k-points. The sums over the Fermi surface are at 300 K, without spin–orbit coupling. The plasma frequency is Drude's, unscreened. All electrons are taken to have one mean free path λ, which isn't calculated. Correlations that make electrons heavier are left out.", "These are the figures of the magnetic order that is given, and can change much with that order."], "caution": "The crystal's structure or ground state is in some doubt; see the notes after the results.", "structure": {"cell": {"a": 6.088, "c": 18.098}, "sites": [["Sr", "1a", 0, 0, 0], ["Sr", "2e", 0, 0.5, 0.5], ["Sr", "2g", 0, 0, 0.3297], ["Sr", "2h", 0.5, 0.5, 0.3304], ["Sr", "4i", 0, 0.5, 0.1604], ["Ca", "1c", 0.5, 0.5, 0]], "relaxed_in": "r²SCAN", "starting_structure": "a guess, made by putting other elements into another crystal's structure, and relaxing or resizing it with learned potentials"}, "values": {"plasma_frequency_eV": 2.95, "rms_fermi_velocity_1e5_m_per_s": 5.27, "resistivity_times_mean_free_path_1e-16_ohm_m2": 31.1, "lowest_plasma_frequency_eV": 2.76, "highest_plasma_frequency_eV": 3.04, "resistivity_times_mean_free_path_along_best_axis_1e-16_ohm_m2": 29.3, "resistivity_times_mean_free_path_along_worst_axis_1e-16_ohm_m2": 35.4, "spin_polarisation_of_current_percent": 13}, "ground_state": {"method": "r²SCAN", "program": "dft", "energy_above_hull_meV_per_atom": 9, "magnetic_order": "ferromagnetic", "kind_of_order_is_decided_in_this_method": false}, "notes_on_the_results": {"notes": ["The plasma frequency is 3.04 eV in the ab plane and 2.76 along c, with a root mean square of 2.95.", "The resistivity times λ is 29.3 × 10⁻¹⁶ Ω m² in the ab plane and 35.4 along c, with a harmonic mean of 31.1.", "The mean plasma frequency is 2.21 eV for the majority spin and 1.95 eV for the minority spin, which add in squares. In these sums the two spins have 0.32 and 0.35 states per eV and atom, with root-mean-square velocities of 5.76 and 4.80 × 10⁵ m/s. With one relaxation time, the current's spin polarisation is 13%, in favour of the majority spin.", "The remaining notes are on the crystal's structure and ground state.", "The magnetic order is undecided, since the lowest states are too close to rank with confidence. DFT often gives a metal weak moments that the real one lacks, so this one's may not be real."]}, "run_times": {"this_property": ["r²SCAN single point with band energies, 31 runs (12 atoms, 128 k-points, spin-polarised): from 65 s (bands at 45 k-points) to 4.1 min (bands at 759 k-points) on 16 vCPUs, summing to 77 min.", "BoltzTraP2, band interpolation and Boltzmann transport, 6 runs (12 atoms, 28 bands): from 3 s (24 irreducible k-points) to 27 s (1,416 irreducible k-points) on 4 vCPUs (AMD EPYC), summing to 55 s.", "BoltzTraP2, band interpolation and Boltzmann transport, 2 runs (12 atoms, 28 bands): 92 s (3,795 irreducible k-points) and 13 min (10,406 irreducible k-points) on 32 vCPUs.", "Together these used 28 vCPU-hours."]}}